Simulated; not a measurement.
{"formula": "BaSi2S5", "space_group": "Fd-3m", "property": "band gap", "method": {"name": "HSE06, without phonons or spin–orbit coupling, but for the values that name the coupling", "program": "dft", "known_error": "In our tests on 150 semiconductors to which it gave 1 to 4 eV, HSE06 missed the measured gap by 0.3 eV on average, and was up to about 1 eV too narrow in ionic ones."}, "values": {"band_gap_eV": 3.69, "gap_type": "indirect", "valence_top_at": "L", "conduction_bottom_at": "Γ", "least_direct_gap_eV": 3.76, "least_direct_gap_at": "Γ", "band_gap_with_spin_orbit_eV": 3.69}, "structure": {"origin_choice": 2, "cell": {"a": 14.706}, "sites": [["Ba", "16c", 0, 0, 0], ["Si", "32e", 0.2928, 0.2928, 0.2928], ["S", "32e", 0.2117, 0.2117, 0.2117], ["S", "48f", 0.4548, 0.125, 0.125]], "relaxed_in": "r²SCAN+rVV10", "starting_structure": "a guess, made by putting other elements into another crystal's structure, and relaxing or resizing it with learned potentials"}, "ground_state": {"method": "r²SCAN+rVV10", "program": "dft", "energy_above_hull_meV_per_atom": 0, "band_gap_eV": 3.03, "magnetic_order": "none"}, "notes_on_the_results": {"notes": ["Spin–orbit coupling doesn't change the gap in r²SCAN on this structure, and so is taken not to change HSE06's."]}, "run_times": {"this_property": ["HSE06 single point with band energies (32 atoms, 2×2×2 k-mesh, bands at 1 k-point): 19 s on 16 vCPUs (AMD EPYC).", "r²SCAN single point, 2 runs (32 atoms): 17 s (16 k-points) and 24 s (4×4×4 k-mesh) on 4 vCPUs (AMD EPYC).", "r²SCAN single point with band energies (32 atoms, 16 k-points, bands at 8 k-points): 10 s on 16 vCPUs (AMD EPYC).", "r²SCAN single point with band energies (32 atoms, 16 k-points, bands at 5 k-points): 13 s on 4 vCPUs (AMD EPYC).", "r²SCAN+SOC single point with band energies (32 atoms, 16 k-points, with a search for the band edges over many further k-points): 21 s on 16 vCPUs (AMD EPYC).", "Together these used 17 vCPU-minutes.", "Of these, the runs added for a study of the band edges with spin–orbit coupling (methods run: r²SCAN, r²SCAN+SOC) used 12 vCPU-minutes.", "A calculation may also rest on runs that weren't added for it."]}}